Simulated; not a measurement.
{"formula": "BaRu4P12", "space_group": "Im-3", "property": "plasma frequency and Fermi velocity", "method": {"name": "r²SCAN", "program": "The DFT code and BoltzTraP2 26.3.1", "known_error": "In our tests on 28 metals, its plasma frequencies missed the measured ones by 13% in the median and were mostly too high, most of all in the magnets Fe and FeSn, at 1.7 and 2.6 times the measured."}, "notes": ["BoltzTraP2 interpolated the bands from 119 irreducible k-points. The sums over the Fermi surface are at 300 K, without spin–orbit coupling. The plasma frequency is Drude's, unscreened. All electrons are taken to have one mean free path λ, which isn't calculated. Correlations that make electrons heavier are left out."], "structure": {"cell": {"a": 8.126}, "sites": [["Ba", "2a", 0, 0, 0], ["Ru", "8c", 0.25, 0.25, 0.25], ["P", "24g", 0, 0.1446, 0.3609]], "relaxed_in": "r²SCAN", "starting_structure": "a guess, made by putting other elements into another crystal's structure, and relaxing or resizing it with learned potentials"}, "values": {"plasma_frequency_eV": 1.73, "rms_fermi_velocity_1e5_m_per_s": 2.99, "resistivity_times_mean_free_path_1e-16_ohm_m2": 56.5}, "ground_state": {"method": "r²SCAN", "program": "dft", "energy_above_hull_meV_per_atom": 32, "magnetic_order": "none"}, "notes_on_the_results": {"notes": ["On their own k-mesh, these sums have 0.20 states per eV and atom at the Fermi level."]}, "run_times": {"this_property": ["r²SCAN single point with band energies (17 atoms, 6×6×6 k-mesh, bands at 23 k-points): 13 s on 4 vCPUs (AMD EPYC).", "r²SCAN single point with band energies, 4 runs (17 atoms, 6×6×6 k-mesh): from 9 s (bands at 57 k-points) to 20 s (bands at 320 k-points) on 16 vCPUs (AMD EPYC), summing to 58 s.", "BoltzTraP2, band interpolation and Boltzmann transport, 3 runs (17 atoms): from 3 s (6 bands, 23 irreducible k-points) to 3 s (6 bands, 119 irreducible k-points) on 4 vCPUs (AMD EPYC), summing to 9 s.", "Together these used 17 vCPU-minutes."]}}